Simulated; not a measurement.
{"material": "P6₃/m Si₃N₄(0001) on P6₃/mmc GaSe(0001)", "family": "junctions of semiconductors and insulators", "design": {"substrate": "GaSe P6_3/mmc", "film": "Si3N4", "fit": 1}, "method": "One abrupt interface between two stoichiometric slabs in vacuum, at 0 K, with the film strained to the substrate. Indices are on the axes of each space group's standard setting. Each crystal was relaxed beforehand in r²SCAN+rVV10 in VASP. The learned potential PET-MAD ranked its faces and endings, and with D3 chose the arrangement, and but for magnetic metals and some other magnets set the film's thinning and inner displacements and each slab's far face, which DFT holds as they are. r²SCAN+rVV10 in our DFT code (PAW, 480 eV, dipole correction) relaxed up to 6 Å on each side of the interface, and the same atoms of each slab alone, for up to three pairs of endings. The values are those of the pair with the highest work of separation less the cost of its two cuts, which is the potential's less what the bare slabs gain in DFT. Band edges are those of the unstrained bulk crystals in HSE06, plus any spin–orbit shift from r²SCAN in VASP, lined up by the atoms' potentials in each slab's middle, and followed to the interface along any field there.", "check_against_measurements": {"summary": "The valence offsets were compared with published measurements on 103 pairs, whatever face was measured, and the conduction offsets on 40, many of them derived from measured gaps. They were 0.91 and 0.93 eV off (root mean square). Half of the valence offsets were within 0.38 eV, but 19 missed by over 1 eV, and the worst by 3.9 eV. Sorted afterwards, those with a face that is said to be made neutral by a partly filled plane, or with a warning of a field, did no better than predicting no change, and those with a gap of over 6 eV were about 1.2 eV off. The work and the dipole are unchecked. About a fifth of the library was added after this comparison: most of its magnets, ordered alloys and semimetals, every crystal of over 24 atoms, and those with Pr, Nd or a noble gas.", "properties": {"valence offset": {"bar": "missed, with a mean error in a change of 0.92 eV, against a bar of 0.35 and 1.76 for predicting no change", "least_change_taken_as_resolved": "0.95 eV"}, "conduction offset": {"bar": "missed, with a mean error in a change of 0.70 eV, against a bar of 0.35 and 1.42 for predicting no change", "least_change_taken_as_resolved": "0.95 eV"}}}, "warnings": ["Nothing tests how far the two crystals would react in time, or whether this interface could be grown. Other faces, endings or oxygen contents can give very different values."], "substrate": {"formula": "GaSe", "space_group": "P6_3/mmc", "lattice_lengths_A": [3.757, 3.757, 16.024], "face": "(0001)", "cells_in_the_ending": 1, "outer_planes_before_relaxing": "Se, Ga at 1.2 Å", "on_the_relaxed_bare_face": "each element's outermost atom lies at a depth of 0.0 Å for Se and 1.2 Å for Ga", "hse06_gap_eV": 1.79, "r2scan_rvv10_gap_without_spin_orbit_coupling_eV": 1.41, "spin_orbit_coupling_included": true, "bare_ionisation_energy_eV": 5.44, "bare_electron_affinity_eV": 3.64}, "film": {"formula": "Si3N4", "space_group": "P6_3/m", "lattice_lengths_A": [7.597, 7.597, 2.903], "face": "(0001)", "cells_in_the_ending": 1, "outer_planes_before_relaxing": "Si₃N₄, Si₃N₄ at 1.5 Å, Si₃N₄ at 2.9 Å", "on_the_relaxed_bare_face": "each element's outermost atom lies at a depth of 0.0 Å for N and 0.5 Å for Si", "note": "The lattice lengths are the unstrained crystal's, and the bare levels the strained film's.", "hse06_gap_eV": 5.79, "r2scan_rvv10_gap_without_spin_orbit_coupling_eV": 4.97, "spin_orbit_coupling_included": false, "bare_ionisation_energy_eV": 6.77, "bare_electron_affinity_eV": 0.98}, "fit": "1 cell of Si₃N₄(0001) on 4 of GaSe(0001), with [1-210] along [11-20], in 48.9 Å² and 139 atoms; the film is strained by −1.1% and −1.1% in the plane and +0.6% along its normal", "values": {"valence_offset_eV": 0.05, "conduction_offset_eV": 4.05, "work_of_separation_J_per_m2": 0.39, "shortest_distance_across_A": 2.76, "interface_dipole_eV": 1.38, "alignment": "between types I and II, as the two valence edges are nearly level"}, "standard_errors": {}, "definitions": {"valence_offset_eV": "The film's valence edge less the substrate's.", "conduction_offset_eV": "The film's conduction edge less the substrate's.", "work_of_separation_J_per_m2": "The energy to part the interface into two relaxed slabs, with the film still strained.", "shortest_distance_across_A": "The shortest distance between an atom of the substrate and one of the film.", "interface_dipole_eV": "How far joining raises the film's levels against the substrate's, from where a common vacuum level puts them."}, "search": ["the learned potential PET-MAD, with D3's dispersion, relaxed 32 placings, and has a work of separation of 0.46 J/m² for this one", "GaSe ends, before relaxing and in one cell of its face, in Se, Ga at 1.2 Å", "Si₃N₄ ends, before relaxing and in one cell of its face, in Si₃N₄, Si₃N₄ at 1.5 Å, Si₃N₄ at 2.9 Å"], "other_endings": [], "bonding": "shortest distance across 2.76 Å (Si–Se, the film's atom first); contacts within 1.17 times their covalent radii and 0.7 Å of both atoms' shortest: none", "structure": {"cell_A": [[7.515, 0.0, 0.0], [-3.757, 6.508, 0.0], [0.0, 0.0, 56.0]], "symbols": "Se Ga Ga Se Se Ga Ga Se Se Ga Ga Se Se Ga Ga Se Se Ga Ga Se Se Ga Ga Se Se Ga Ga Se Se Ga Ga Se Se Ga Ga Se Se Ga Ga Se Se Ga Ga Se Se Ga Ga Se Si Si Si N N N N Si Si Si N N N N Si Si Si N N N N Si Si Si N N N N Si Si Si N N N N Si Si Si N N N N Si Si Si N N N N Si Si Si N N N N Si Si Si N N N N Si Si Si N N N N Si Si Si N N N N Si Si Si N N N N Si Si Si N N N N", "substrate_atoms": 48, "positions_from_the_learned_potential_A": [[-0.0, 2.17, 7.52], [1.88, 1.09, 8.68], [1.88, 1.08, 11.12], [0.0, 2.17, 12.28], [1.88, 1.08, 15.54], [0.0, 2.17, 16.7], [0.0, 2.17, 19.14], [1.88, 1.08, 20.3], [0.0, 2.17, 23.56], [1.89, 1.07, 24.71], [2.02, 1.04, 27.14], [0.16, 2.15, 28.24], [-1.88, 5.43, 7.52], [-0.0, 4.34, 8.68], [0.0, 4.34, 11.12], [-1.88, 5.42, 12.28], [0.0, 4.34, 15.54], [-1.88, 5.42, 16.7], [-1.88, 5.42, 19.14], [0.0, 4.34, 20.3], [-1.88, 5.42, 23.56], [-0.0, 4.34, 24.7], [0.0, 4.33, 27.15], [-1.97, 5.29, 28.24], [3.76, 2.17, 7.52], [5.63, 1.09, 8.68], [5.64, 1.08, 11.12], [3.76, 2.17, 12.28], [5.64, 1.08, 15.54], [3.76, 2.17, 16.7], [3.76, 2.17, 19.14], [5.64, 1.08, 20.3], [3.76, 2.17, 23.56], [5.64, 1.11, 24.71], [5.61, 1.22, 27.14], [3.76, 2.16, 28.42], [1.88, 5.43, 7.52], [3.76, 4.34, 8.68], [3.76, 4.34, 11.12], [1.88, 5.42, 12.28], [3.76, 4.34, 15.54], [1.88, 5.42, 16.7], [1.88, 5.42, 19.14], [3.76, 4.34, 20.3], [1.88, 5.42, 23.56], [3.74, 4.33, 24.71], [3.66, 4.23, 27.14], [1.82, 5.56, 28.23], [2.33, 5.63, 48.0], [-0.04, 1.67, 48.01], [-2.29, 5.7, 48.0], [3.75, 6.5, 48.48], [2.32, 4.06, 48.27], [-1.4, 2.46, 48.28], [-0.93, 6.48, 48.27], [5.32, 2.86, 46.85], [3.58, 0.47, 46.85], [2.37, 3.17, 46.85], [3.76, 2.16, 46.79], [-2.48, 4.58, 46.75], [1.44, 6.35, 46.75], [1.03, 2.07, 46.75], [2.18, 5.81, 45.27], [0.19, 1.71, 45.27], [-2.37, 5.48, 45.28], [3.76, 6.5, 45.32], [2.31, 4.1, 45.33], [-1.36, 2.45, 45.33], [-0.95, 6.45, 45.33], [5.34, 2.83, 43.86], [3.55, 0.47, 43.86], [2.39, 3.2, 43.86], [3.76, 2.17, 43.86], [-2.38, 4.54, 43.84], [1.37, 6.29, 43.84], [1.01, 2.17, 43.84], [2.18, 5.84, 42.39], [0.22, 1.7, 42.39], [-2.39, 5.46, 42.4], [3.76, 6.5, 42.39], [2.36, 4.13, 42.39], [-1.36, 2.39, 42.4], [-1.0, 6.48, 42.39], [5.34, 2.83, 40.94], [3.54, 0.46, 40.93], [2.39, 3.2, 40.93], [3.76, 2.16, 40.93], [-2.36, 4.54, 40.94], [1.36, 6.27, 40.93], [1.0, 2.19, 40.93], [2.18, 5.84, 39.47], [0.22, 1.7, 39.47], [-2.39, 5.46, 39.48], [3.76, 6.5, 39.47], [2.36, 4.13, 39.47], [-1.36, 2.39, 39.48], [-1.0, 6.48, 39.47], [5.34, 2.83, 38.01], [3.54, 0.46, 38.01], [2.39, 3.2, 38.01], [3.76, 2.16, 38.01], [-2.36, 4.54, 38.01], [1.36, 6.27, 38.01], [1.0, 2.19, 38.01], [2.18, 5.84, 36.55], [0.22, 1.7, 36.55], [-2.39, 5.46, 36.55], [3.76, 6.5, 36.55], [2.36, 4.13, 36.55], [-1.36, 2.39, 36.55], [-1.0, 6.48, 36.55], [5.33, 2.84, 35.09], [3.55, 0.46, 35.09], [2.39, 3.19, 35.09], [3.76, 2.16, 35.11], [-2.37, 4.54, 35.1], [1.37, 6.29, 35.1], [1.0, 2.17, 35.1], [2.18, 5.81, 33.65], [0.18, 1.71, 33.66], [-2.37, 5.49, 33.65], [3.76, 6.5, 33.64], [2.32, 4.1, 33.64], [-1.37, 2.44, 33.64], [-0.96, 6.46, 33.64], [5.31, 2.86, 32.13], [3.58, 0.47, 32.13], [2.38, 3.17, 32.13], [3.76, 2.17, 32.2], [-2.43, 4.58, 32.18], [1.43, 6.32, 32.18], [1.0, 2.11, 32.18], [2.28, 5.64, 30.86], [-0.01, 1.71, 30.86], [-2.27, 5.65, 30.86], [3.76, 6.5, 30.55], [2.35, 4.04, 30.71], [6.08, 2.45, 30.71], [2.84, 0.02, 30.71]], "relaxed_positions_A": [[-0.0, 2.17, 7.52], [1.88, 1.09, 8.68], [1.88, 1.08, 11.12], [0.0, 2.17, 12.28], [1.88, 1.08, 15.54], [0.0, 2.17, 16.7], [0.0, 2.17, 19.14], [1.88, 1.08, 20.3], [0.0, 2.17, 23.56], [1.9, 1.07, 24.71], [2.01, 1.04, 27.14], [0.14, 2.16, 28.22], [-1.88, 5.43, 7.52], [-0.0, 4.34, 8.68], [0.0, 4.34, 11.12], [-1.88, 5.42, 12.28], [0.0, 4.34, 15.54], [-1.88, 5.42, 16.7], [-1.88, 5.42, 19.14], [0.0, 4.34, 20.3], [-1.88, 5.42, 23.56], [0.0, 4.34, 24.7], [0.0, 4.34, 27.13], [-1.95, 5.3, 28.22], [3.76, 2.17, 7.52], [5.63, 1.09, 8.68], [5.64, 1.08, 11.12], [3.76, 2.17, 12.28], [5.64, 1.08, 15.54], [3.76, 2.17, 16.7], [3.76, 2.17, 19.14], [5.64, 1.08, 20.3], [3.76, 2.17, 23.56], [5.64, 1.11, 24.71], [5.61, 1.22, 27.14], [3.76, 2.17, 28.41], [1.88, 5.43, 7.52], [3.76, 4.34, 8.68], [3.76, 4.34, 11.12], [1.88, 5.42, 12.28], [3.76, 4.34, 15.54], [1.88, 5.42, 16.7], [1.88, 5.42, 19.14], [3.76, 4.34, 20.3], [1.88, 5.42, 23.56], [3.74, 4.33, 24.71], [3.66, 4.25, 27.14], [1.81, 5.55, 28.22], [2.33, 5.63, 48.07], [-0.04, 1.67, 48.08], [-2.29, 5.7, 48.07], [3.75, 6.5, 48.55], [2.32, 4.06, 48.35], [-1.4, 2.46, 48.35], [-0.93, 6.49, 48.34], [5.32, 2.86, 46.93], [3.57, 0.47, 46.92], [2.37, 3.17, 46.92], [3.76, 2.17, 46.86], [-2.48, 4.58, 46.83], [1.44, 6.36, 46.82], [1.03, 2.07, 46.83], [2.18, 5.81, 45.34], [0.19, 1.71, 45.34], [-2.37, 5.48, 45.35], [3.76, 6.5, 45.39], [2.31, 4.1, 45.4], [-1.36, 2.45, 45.4], [-0.95, 6.45, 45.4], [5.33, 2.83, 43.93], [3.55, 0.47, 43.93], [2.39, 3.2, 43.93], [3.76, 2.17, 43.93], [-2.38, 4.54, 43.92], [1.37, 6.29, 43.91], [1.01, 2.17, 43.91], [2.18, 5.84, 42.46], [0.22, 1.7, 42.47], [-2.39, 5.47, 42.47], [3.76, 6.5, 42.47], [2.36, 4.13, 42.46], [-1.36, 2.4, 42.47], [-1.0, 6.48, 42.47], [5.34, 2.83, 41.01], [3.54, 0.47, 41.01], [2.39, 3.2, 41.0], [3.76, 2.17, 41.01], [-2.36, 4.54, 41.01], [1.36, 6.28, 41.0], [1.0, 2.19, 41.01], [2.18, 5.84, 39.54], [0.22, 1.7, 39.54], [-2.39, 5.47, 39.55], [3.76, 6.5, 39.55], [2.36, 4.13, 39.54], [-1.36, 2.4, 39.55], [-1.0, 6.48, 39.54], [5.34, 2.83, 38.09], [3.54, 0.47, 38.08], [2.39, 3.2, 38.08], [3.76, 2.17, 38.08], [-2.36, 4.54, 38.09], [1.36, 6.28, 38.08], [1.0, 2.19, 38.08], [2.18, 5.84, 36.62], [0.22, 1.7, 36.62], [-2.39, 5.47, 36.63], [3.76, 6.5, 36.62], [2.36, 4.13, 36.62], [-1.36, 2.4, 36.63], [-1.0, 6.48, 36.62], [5.33, 2.83, 35.16], [3.55, 0.47, 35.16], [2.39, 3.2, 35.16], [3.76, 2.17, 35.17], [-2.37, 4.55, 35.17], [1.37, 6.29, 35.16], [1.0, 2.17, 35.17], [2.18, 5.81, 33.72], [0.18, 1.71, 33.73], [-2.37, 5.49, 33.73], [3.76, 6.5, 33.69], [2.33, 4.1, 33.69], [-1.37, 2.44, 33.69], [-0.96, 6.47, 33.69], [5.31, 2.86, 32.19], [3.58, 0.47, 32.19], [2.37, 3.16, 32.19], [3.76, 2.17, 32.25], [-2.42, 4.59, 32.24], [1.43, 6.31, 32.24], [0.99, 2.11, 32.24], [2.29, 5.64, 30.94], [-0.02, 1.7, 30.94], [-2.28, 5.67, 30.94], [3.76, 6.5, 30.58], [2.36, 4.04, 30.75], [6.08, 2.44, 30.76], [2.84, 0.02, 30.75]], "largest_force_eV_per_A": 0.058}, "run_times": ["structure search with the learned potential PET-MAD and D3 (139 atoms): 558 s on 16 vCPUs (AMD EPYC).", "r²SCAN+rVV10 potentials and edges of a bulk crystal in our DFT code, 2 runs (8 to 14 atoms): 7 s each on 16 vCPUs (AMD EPYC, Intel Xeon).", "HSE06 band edges of a bulk crystal in our DFT code, 2 runs (8 to 14 atoms): 7 to 12 s each on 16 vCPUs (AMD EPYC).", "r²SCAN+rVV10 relaxation of a slab in our DFT code, 3 runs (48 to 139 atoms): 84 to 1,328 s each on 16 vCPUs (Intel Xeon).", "r²SCAN+rVV10 single point of a slab in our DFT code, 3 runs (48 to 139 atoms): 56 to 298 s each on 16 vCPUs (Intel Xeon)."]}